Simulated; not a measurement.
{"material": "P4/nmm LaOF(001) on F-43m SiC(110)", "family": "junctions of semiconductors and insulators", "design": {"substrate": "SiC", "film": "LaOF", "fit": 1}, "method": "One abrupt interface between two stoichiometric slabs in vacuum, at 0 K, with the film strained to the substrate. Indices are on the axes of each space group's standard setting. Each crystal was relaxed beforehand in r²SCAN+rVV10 in VASP. The learned potential PET-MAD ranked its faces and endings, and with D3 chose the arrangement, and but for magnetic metals and some other magnets set the film's thinning and inner displacements and each slab's far face, which DFT holds as they are. r²SCAN+rVV10 in our DFT code (PAW, 480 eV, dipole correction) relaxed up to 6 Å on each side of the interface, and the same atoms of each slab alone, for up to three pairs of endings. The values are those of the pair with the highest work of separation less the cost of its two cuts, which is the potential's less what the bare slabs gain in DFT. Band edges are those of the unstrained bulk crystals in HSE06, plus any spin–orbit shift from r²SCAN in VASP, lined up by the atoms' potentials in each slab's middle, and followed to the interface along any field there.", "check_against_measurements": {"summary": "The valence offsets were compared with published measurements on 103 pairs, whatever face was measured, and the conduction offsets on 40, many of them derived from measured gaps. They were 0.91 and 0.93 eV off (root mean square). Half of the valence offsets were within 0.38 eV, but 19 missed by over 1 eV, and the worst by 3.9 eV. Sorted afterwards, those with a face that is said to be made neutral by a partly filled plane, or with a warning of a field, did no better than predicting no change, and those with a gap of over 6 eV were about 1.2 eV off. The work and the dipole are unchecked. About a fifth of the library was added after this comparison: most of its magnets, ordered alloys and semimetals, every crystal of over 24 atoms, and those with Pr, Nd or a noble gas.", "properties": {"valence offset": {"bar": "missed, with a mean error in a change of 0.92 eV, against a bar of 0.35 and 1.76 for predicting no change", "least_change_taken_as_resolved": "0.95 eV"}, "conduction offset": {"bar": "missed, with a mean error in a change of 0.70 eV, against a bar of 0.35 and 1.42 for predicting no change", "least_change_taken_as_resolved": "0.95 eV"}}}, "known_limit": "Our DFT code often warns that a k-mesh, which is shifted off Γ, lacks the crystal's symmetry. For 107 bulk crystals with that warning, the HSE06 gaps were within 0.1 eV of VASP's. Its effect on the slabs is untested.", "warnings": ["Nothing tests how far the two crystals would react in time, or whether this interface could be grown. Other faces, endings or oxygen contents can give very different values."], "caution": "Some of these results are doubtful; see the notes after them.", "substrate": {"formula": "SiC", "space_group": "F-43m", "lattice_lengths_A": [4.35, 4.35, 4.35], "face": "(110)", "cells_in_the_ending": 1, "outer_planes_before_relaxing": "SiC, SiC at 1.5 Å", "on_the_relaxed_bare_face": "each element's outermost atom lies at a depth of 0.0 Å for C and 0.2 Å for Si", "hse06_gap_eV": 2.22, "r2scan_rvv10_gap_without_spin_orbit_coupling_eV": 1.68, "spin_orbit_coupling_included": false, "bare_ionisation_energy_eV": 6.71, "bare_electron_affinity_eV": 4.49}, "film": {"formula": "LaOF", "space_group": "P4/nmm", "lattice_lengths_A": [4.059, 4.059, 5.797], "face": "(001)", "cells_in_the_ending": 1, "outer_planes_before_relaxing": "F, La at 1.6 Å, O₂ at 2.9 Å (the cut goes through a plane of F₂, and leaves it partly filled, with F)", "on_the_relaxed_bare_face": "each element's outermost atom lies at a depth of 0.0 Å for F, 1.3 Å for La and 2.4 Å for O", "note": "The lattice lengths are the unstrained crystal's, and the bare levels the strained film's.", "hse06_gap_eV": 6.39, "r2scan_rvv10_gap_without_spin_orbit_coupling_eV": 5.02, "spin_orbit_coupling_included": true, "bare_ionisation_energy_eV": 6.91, "bare_electron_affinity_eV": 0.52}, "fit": "5 cells of LaOF(001) on 6 of SiC(110), with [2-10] along [001], in 80.3 Å² and 264 atoms; the film is strained by +1.7% and −4.1% in the plane and +1.1% along its normal", "values": {"valence_offset_eV": -2.61, "conduction_offset_eV": 1.56, "work_of_separation_J_per_m2": 1.96, "shortest_distance_across_A": 1.72, "interface_dipole_eV": -2.41, "alignment": "straddling (type I), with the lower conduction edge in SiC and the higher valence edge in SiC"}, "standard_errors": {}, "definitions": {"valence_offset_eV": "The film's valence edge less the substrate's.", "conduction_offset_eV": "The film's conduction edge less the substrate's.", "work_of_separation_J_per_m2": "The energy to part the interface into two relaxed slabs, with the film still strained.", "shortest_distance_across_A": "The shortest distance between an atom of the substrate and one of the film.", "interface_dipole_eV": "How far joining raises the film's levels against the substrate's, from where a common vacuum level puts them."}, "search": ["the learned potential PET-MAD, with D3's dispersion, relaxed 32 placings, and has a work of separation of 2.06 J/m² for this one", "SiC ends, before relaxing and in one cell of its face, in SiC, SiC at 1.5 Å", "LaOF ends, before relaxing and in one cell of its face, in F, La at 1.6 Å, O₂ at 2.9 Å (the cut goes through a plane of F₂, and leaves it partly filled, with F)"], "other_endings": [], "bonding": "shortest distance across 1.72 Å (F–Si, the film's atom first); contacts within 1.17 times their covalent radii and 0.7 Å of both atoms' shortest: F–Si 6.2 per nm² at 1.72–1.74 Å, La–C 5.0 per nm² at 2.78–3.06 Å, La–Si 1.2 per nm² at 3.22 Å", "structure": {"cell_A": [[0.0, 8.701, 0.0], [-9.228, 0.0, 0.0], [0.0, 0.0, 56.0]], "symbols": "Si C Si C Si C Si C Si C Si C Si C Si C Si C Si C Si C Si C Si C Si C Si C Si C Si C Si C Si C Si C Si C Si C Si C Si C Si C Si C Si C Si C Si C Si C Si C Si C Si C Si C Si C Si C Si C Si C Si C Si C Si C Si C Si C Si C Si C Si C Si C Si C Si C Si C Si C Si C Si C Si C Si C Si C Si C Si C Si C Si C Si C Si C Si C Si C Si C Si C Si C Si C Si C Si C Si C Si C F La O O La F F La O O La F F La O O La F F La O O La F F La O O La F F La O O La F F La O O La F F La O O La F F La O O La F F La O O La F F La O O La F F La O O La F F La O O La F F La O O La F F La O O La F F La O O La F F La O O La F F La O O La F F La O O La F F La O O La F", "substrate_atoms": 144, "positions_from_the_learned_potential_A": [[-4.62, 1.95, 7.69], [-6.15, 1.13, 7.46], [-6.15, 0.0, 8.92], [-4.62, 3.29, 8.96], [-4.62, 2.17, 10.53], [-6.15, 1.08, 10.51], [-6.15, 0.0, 12.05], [-4.62, 3.27, 12.05], [-4.61, 2.18, 13.59], [-6.15, 1.09, 13.59], [-6.15, 0.0, 15.12], [-4.61, 3.26, 15.12], [-4.61, 2.18, 16.66], [-6.15, 1.09, 16.66], [-6.15, 0.0, 18.2], [-4.61, 3.26, 18.2], [-4.62, 2.18, 19.74], [-6.15, 1.09, 19.73], [-6.15, 0.0, 21.25], [-4.61, 3.26, 21.28], [-4.62, 2.2, 22.87], [-6.14, 1.12, 22.76], [-6.16, 8.66, 24.17], [-4.62, 3.28, 24.39], [-4.62, 6.3, 7.69], [-6.15, 5.48, 7.46], [-6.15, 4.35, 8.92], [-4.62, 7.64, 8.96], [-4.62, 6.52, 10.53], [-6.15, 5.43, 10.51], [-6.15, 4.35, 12.05], [-4.62, 7.62, 12.05], [-4.61, 6.53, 13.59], [-6.15, 5.44, 13.59], [-6.15, 4.35, 15.12], [-4.61, 7.61, 15.12], [-4.61, 6.53, 16.66], [-6.15, 5.44, 16.66], [-6.15, 4.35, 18.2], [-4.61, 7.61, 18.2], [-4.61, 6.52, 19.74], [-6.15, 5.44, 19.73], [-6.16, 4.35, 21.26], [-4.61, 7.61, 21.28], [-4.63, 6.51, 22.86], [-6.16, 5.44, 22.79], [-6.2, 4.21, 24.18], [-4.64, 7.68, 24.34], [-1.54, 1.95, 7.69], [-3.08, 1.13, 7.46], [-3.08, 0.0, 8.92], [-1.54, 3.29, 8.96], [-1.54, 2.17, 10.53], [-3.08, 1.08, 10.51], [-3.08, 0.0, 12.05], [-1.54, 3.27, 12.05], [-1.54, 2.18, 13.59], [-3.08, 1.09, 13.59], [-3.08, 0.0, 15.12], [-1.54, 3.26, 15.12], [-1.54, 2.18, 16.66], [-3.08, 1.09, 16.66], [-3.08, 0.0, 18.2], [-1.54, 3.26, 18.2], [-1.53, 2.18, 19.75], [-3.08, 1.09, 19.73], [-3.08, 0.0, 21.24], [-1.53, 3.26, 21.29], [-1.52, 2.19, 22.88], [-3.07, 1.12, 22.8], [-3.08, 8.44, 24.0], [-1.52, 3.28, 24.4], [-1.54, 6.3, 7.69], [-3.08, 5.48, 7.46], [-3.08, 4.35, 8.92], [-1.54, 7.64, 8.96], [-1.54, 6.52, 10.53], [-3.08, 5.43, 10.51], [-3.08, 4.35, 12.05], [-1.54, 7.62, 12.05], [-1.54, 6.53, 13.59], [-3.08, 5.44, 13.59], [-3.08, 4.35, 15.12], [-1.54, 7.61, 15.12], [-1.54, 6.53, 16.66], [-3.08, 5.44, 16.66], [-3.08, 4.35, 18.2], [-1.54, 7.61, 18.2], [-1.54, 6.52, 19.74], [-3.08, 5.44, 19.73], [-3.08, 4.35, 21.27], [-1.54, 7.61, 21.28], [-1.54, 6.5, 22.84], [-3.08, 5.44, 22.81], [-3.07, 4.21, 24.22], [-1.55, 7.58, 24.39], [-7.69, 1.95, 7.69], [-0.0, 1.13, 7.46], [-0.0, 0.0, 8.92], [-7.69, 3.29, 8.96], [-7.69, 2.17, 10.53], [-0.0, 1.08, 10.51], [-0.0, 0.0, 12.05], [-7.69, 3.27, 12.05], [-7.69, 2.18, 13.59], [0.0, 1.09, 13.59], [-9.23, 0.0, 15.12], [-7.69, 3.26, 15.12], [-7.69, 2.18, 16.66], [-9.23, 1.09, 16.66], [-9.23, 0.0, 18.2], [-7.69, 3.26, 18.2], [-7.69, 2.17, 19.74], [-0.0, 1.09, 19.74], [-0.0, 8.7, 21.28], [-7.7, 3.26, 21.26], [-7.7, 2.16, 22.83], [-0.01, 1.08, 22.83], [-9.23, 8.55, 24.24], [-7.7, 3.21, 24.32], [-7.69, 6.3, 7.69], [-0.0, 5.48, 7.46], [-0.0, 4.35, 8.92], [-7.69, 7.64, 8.96], [-7.69, 6.52, 10.53], [-0.0, 5.43, 10.51], [-0.0, 4.35, 12.05], [-7.69, 7.62, 12.05], [-7.69, 6.53, 13.59], [0.0, 5.44, 13.59], [-9.23, 4.35, 15.12], [-7.69, 7.61, 15.12], [-7.69, 6.53, 16.66], [-9.23, 5.44, 16.66], [-9.23, 4.35, 18.2], [-7.69, 7.61, 18.2], [-7.69, 6.53, 19.74], [-0.0, 5.44, 19.73], [-9.23, 4.35, 21.26], [-7.69, 7.62, 21.27], [-7.68, 6.55, 22.85], [-9.22, 5.45, 22.8], [-9.2, 4.2, 24.18], [-7.66, 7.66, 24.34], [-2.22, 7.77, 48.54], [-0.36, 8.61, 47.2], [-2.2, 7.74, 45.81], [-8.66, 6.87, 45.99], [-1.28, 6.0, 44.62], [-2.21, 7.74, 42.93], [-8.67, 6.86, 42.97], [-0.36, 8.61, 41.29], [-2.21, 7.74, 40.04], [-8.67, 6.87, 40.0], [-1.28, 6.0, 38.75], [-2.21, 7.74, 37.07], [-8.67, 6.86, 37.11], [-0.36, 8.61, 35.43], [-2.21, 7.74, 34.18], [-8.67, 6.87, 34.14], [-1.28, 6.0, 32.88], [-2.21, 7.74, 31.21], [-8.67, 6.86, 31.25], [-0.34, 8.65, 29.55], [-2.24, 7.81, 28.3], [-8.69, 6.87, 28.27], [-1.35, 6.07, 27.09], [-8.95, 5.11, 25.62], [-7.75, 0.81, 48.54], [-5.9, 1.65, 47.2], [-7.74, 0.78, 45.81], [-4.97, 8.61, 45.99], [-6.82, 7.74, 44.62], [-7.74, 0.77, 42.93], [-4.98, 8.6, 42.97], [-5.9, 1.65, 41.29], [-7.74, 0.78, 40.04], [-4.98, 8.61, 40.0], [-6.82, 7.74, 38.75], [-7.74, 0.77, 37.07], [-4.98, 8.6, 37.11], [-5.9, 1.65, 35.43], [-7.74, 0.78, 34.18], [-4.98, 8.61, 34.14], [-6.82, 7.74, 32.88], [-7.74, 0.77, 31.21], [-4.98, 8.6, 31.25], [-5.93, 1.59, 29.56], [-7.74, 0.77, 28.28], [-4.96, 8.59, 28.2], [-6.85, 7.62, 27.03], [-6.13, 0.89, 25.61], [-0.37, 4.29, 48.54], [-7.74, 5.13, 47.2], [-0.36, 4.26, 45.81], [-6.82, 3.39, 45.99], [-8.67, 2.52, 44.62], [-0.36, 4.26, 42.93], [-6.82, 3.38, 42.97], [-7.74, 5.13, 41.29], [-0.36, 4.26, 40.04], [-6.82, 3.39, 40.0], [-8.67, 2.52, 38.75], [-0.36, 4.26, 37.07], [-6.82, 3.38, 37.11], [-7.74, 5.13, 35.43], [-0.36, 4.26, 34.18], [-6.82, 3.39, 34.14], [-8.67, 2.52, 32.88], [-0.36, 4.26, 31.21], [-6.82, 3.38, 31.25], [-7.76, 5.12, 29.6], [-0.36, 4.27, 28.33], [-6.8, 3.37, 28.28], [-8.62, 2.59, 26.98], [-6.32, 5.27, 25.53], [-5.91, 6.03, 48.54], [-4.05, 6.87, 47.2], [-5.89, 6.0, 45.81], [-3.13, 5.13, 45.99], [-4.98, 4.26, 44.62], [-5.9, 6.0, 42.93], [-3.13, 5.12, 42.97], [-4.05, 6.87, 41.29], [-5.9, 6.0, 40.04], [-3.13, 5.13, 40.0], [-4.97, 4.26, 38.75], [-5.9, 6.0, 37.07], [-3.13, 5.12, 37.11], [-4.05, 6.87, 35.43], [-5.9, 6.0, 34.18], [-3.13, 5.13, 34.14], [-4.97, 4.26, 32.88], [-5.9, 6.0, 31.21], [-3.13, 5.12, 31.25], [-4.07, 6.9, 29.61], [-5.89, 5.98, 28.38], [-3.11, 5.14, 28.37], [-4.9, 4.2, 27.18], [-3.17, 5.23, 25.6], [-4.06, 2.55, 48.54], [-2.21, 3.39, 47.2], [-4.05, 2.52, 45.81], [-1.28, 1.65, 45.99], [-3.13, 0.78, 44.62], [-4.05, 2.51, 42.93], [-1.28, 1.64, 42.97], [-2.21, 3.39, 41.29], [-4.05, 2.52, 40.04], [-1.28, 1.65, 40.0], [-3.13, 0.78, 38.75], [-4.05, 2.51, 37.07], [-1.28, 1.64, 37.11], [-2.21, 3.39, 35.43], [-4.05, 2.52, 34.18], [-1.28, 1.65, 34.14], [-3.13, 0.78, 32.88], [-4.05, 2.51, 31.21], [-1.28, 1.64, 31.25], [-2.16, 3.37, 29.61], [-4.01, 2.45, 28.36], [-1.3, 1.66, 28.21], [-3.14, 0.82, 27.03], [-0.09, 0.6, 25.75]], "relaxed_positions_A": [[-4.62, 1.95, 7.69], [-6.15, 1.13, 7.46], [-6.15, 0.0, 8.92], [-4.62, 3.29, 8.96], [-4.62, 2.17, 10.53], [-6.15, 1.08, 10.51], [-6.15, 0.0, 12.05], [-4.62, 3.27, 12.05], [-4.61, 2.18, 13.59], [-6.15, 1.09, 13.59], [-6.15, 0.0, 15.12], [-4.61, 3.26, 15.12], [-4.61, 2.18, 16.66], [-6.15, 1.09, 16.66], [-6.15, 0.0, 18.2], [-4.61, 3.26, 18.2], [-4.62, 2.18, 19.75], [-6.15, 1.09, 19.73], [-6.15, -0.0, 21.26], [-4.61, 3.26, 21.29], [-4.62, 2.2, 22.88], [-6.14, 1.12, 22.77], [-6.15, 8.67, 24.18], [-4.63, 3.29, 24.41], [-4.62, 6.3, 7.69], [-6.15, 5.48, 7.46], [-6.15, 4.35, 8.92], [-4.62, 7.64, 8.96], [-4.62, 6.52, 10.53], [-6.15, 5.43, 10.51], [-6.15, 4.35, 12.05], [-4.62, 7.62, 12.05], [-4.61, 6.53, 13.59], [-6.15, 5.44, 13.59], [-6.15, 4.35, 15.12], [-4.61, 7.61, 15.12], [-4.61, 6.53, 16.66], [-6.15, 5.44, 16.66], [-6.15, 4.35, 18.2], [-4.61, 7.61, 18.2], [-4.61, 6.52, 19.74], [-6.15, 5.44, 19.74], [-6.16, 4.35, 21.27], [-4.61, 7.6, 21.29], [-4.63, 6.51, 22.87], [-6.16, 5.44, 22.82], [-6.21, 4.22, 24.21], [-4.64, 7.67, 24.39], [-1.54, 1.95, 7.69], [-3.08, 1.13, 7.46], [-3.08, 0.0, 8.92], [-1.54, 3.29, 8.96], [-1.54, 2.17, 10.53], [-3.08, 1.08, 10.51], [-3.08, 0.0, 12.05], [-1.54, 3.27, 12.05], [-1.54, 2.18, 13.59], [-3.08, 1.09, 13.59], [-3.08, 0.0, 15.12], [-1.54, 3.26, 15.12], [-1.54, 2.18, 16.66], [-3.08, 1.09, 16.66], [-3.08, 0.0, 18.2], [-1.54, 3.26, 18.2], [-1.53, 2.18, 19.75], [-3.08, 1.09, 19.74], [-3.08, -0.01, 21.25], [-1.53, 3.26, 21.3], [-1.52, 2.18, 22.89], [-3.07, 1.12, 22.83], [-3.08, 8.43, 24.01], [-1.52, 3.28, 24.41], [-1.54, 6.3, 7.69], [-3.08, 5.48, 7.46], [-3.08, 4.35, 8.92], [-1.54, 7.64, 8.96], [-1.54, 6.52, 10.53], [-3.08, 5.43, 10.51], [-3.08, 4.35, 12.05], [-1.54, 7.62, 12.05], [-1.54, 6.53, 13.59], [-3.08, 5.44, 13.59], [-3.08, 4.35, 15.12], [-1.54, 7.61, 15.12], [-1.54, 6.53, 16.66], [-3.08, 5.44, 16.66], [-3.08, 4.35, 18.2], [-1.54, 7.61, 18.2], [-1.54, 6.53, 19.74], [-3.07, 5.44, 19.74], [-3.08, 4.35, 21.27], [-1.54, 7.6, 21.29], [-1.54, 6.5, 22.85], [-3.08, 5.43, 22.83], [-3.07, 4.21, 24.23], [-1.54, 7.59, 24.4], [-7.69, 1.95, 7.69], [-0.0, 1.13, 7.46], [-0.0, 0.0, 8.92], [-7.69, 3.29, 8.96], [-7.69, 2.17, 10.53], [-0.0, 1.08, 10.51], [-0.0, 0.0, 12.05], [-7.69, 3.27, 12.05], [-7.69, 2.18, 13.59], [0.0, 1.09, 13.59], [-9.23, 0.0, 15.12], [-7.69, 3.26, 15.12], [-7.69, 2.18, 16.66], [-9.23, 1.09, 16.66], [-9.23, 0.0, 18.2], [-7.69, 3.26, 18.2], [-7.69, 2.18, 19.74], [-0.0, 1.09, 19.74], [-0.0, 8.7, 21.28], [-7.7, 3.26, 21.27], [-7.7, 2.16, 22.84], [-0.01, 1.08, 22.84], [-9.22, 8.56, 24.26], [-7.7, 3.22, 24.33], [-7.69, 6.3, 7.69], [-0.0, 5.48, 7.46], [-0.0, 4.35, 8.92], [-7.69, 7.64, 8.96], [-7.69, 6.52, 10.53], [-0.0, 5.43, 10.51], [-0.0, 4.35, 12.05], [-7.69, 7.62, 12.05], [-7.69, 6.53, 13.59], [0.0, 5.44, 13.59], [-9.23, 4.35, 15.12], [-7.69, 7.61, 15.12], [-7.69, 6.53, 16.66], [-9.23, 5.44, 16.66], [-9.23, 4.35, 18.2], [-7.69, 7.61, 18.2], [-7.69, 6.53, 19.74], [-0.0, 5.44, 19.74], [-9.22, 4.35, 21.27], [-7.69, 7.61, 21.28], [-7.68, 6.55, 22.87], [-9.22, 5.46, 22.82], [-9.2, 4.21, 24.19], [-7.65, 7.67, 24.35], [-2.2, 7.81, 48.55], [-0.35, 8.65, 47.21], [-2.19, 7.78, 45.82], [-8.65, 6.91, 46.0], [-1.27, 6.04, 44.63], [-2.19, 7.78, 42.94], [-8.65, 6.91, 42.97], [-0.34, 8.65, 41.3], [-2.19, 7.78, 40.05], [-8.65, 6.91, 40.01], [-1.27, 6.04, 38.75], [-2.19, 7.78, 37.08], [-8.65, 6.91, 37.11], [-0.34, 8.65, 35.44], [-2.19, 7.78, 34.19], [-8.65, 6.91, 34.15], [-1.27, 6.04, 32.89], [-2.19, 7.78, 31.22], [-8.65, 6.91, 31.25], [-0.33, 8.69, 29.53], [-2.23, 7.86, 28.31], [-8.69, 6.91, 28.27], [-1.34, 6.11, 27.07], [-8.96, 5.1, 25.65], [-7.74, 0.85, 48.55], [-5.88, 1.69, 47.21], [-7.72, 0.82, 45.82], [-4.96, 8.65, 46.0], [-6.81, 7.78, 44.63], [-7.73, 0.82, 42.94], [-4.96, 8.65, 42.97], [-5.88, 1.69, 41.3], [-7.73, 0.82, 40.05], [-4.96, 8.65, 40.01], [-6.8, 7.78, 38.75], [-7.73, 0.82, 37.08], [-4.96, 8.65, 37.11], [-5.88, 1.69, 35.44], [-7.73, 0.82, 34.19], [-4.96, 8.65, 34.15], [-6.8, 7.78, 32.89], [-7.73, 0.82, 31.22], [-4.96, 8.65, 31.25], [-5.91, 1.63, 29.55], [-7.73, 0.8, 28.3], [-4.95, 8.63, 28.21], [-6.85, 7.64, 27.01], [-6.14, 0.92, 25.63], [-0.36, 4.33, 48.55], [-7.73, 5.17, 47.21], [-0.34, 4.3, 45.82], [-6.8, 3.43, 46.0], [-8.65, 2.56, 44.63], [-0.35, 4.3, 42.94], [-6.8, 3.43, 42.97], [-7.73, 5.17, 41.3], [-0.34, 4.3, 40.05], [-6.81, 3.43, 40.01], [-8.65, 2.56, 38.75], [-0.35, 4.3, 37.08], [-6.8, 3.43, 37.11], [-7.73, 5.17, 35.44], [-0.34, 4.3, 34.19], [-6.81, 3.43, 34.15], [-8.65, 2.56, 32.89], [-0.35, 4.3, 31.22], [-6.8, 3.43, 31.25], [-7.75, 5.15, 29.59], [-0.35, 4.31, 28.34], [-6.79, 3.41, 28.27], [-8.6, 2.62, 26.96], [-6.36, 5.28, 25.58], [-5.89, 6.07, 48.55], [-4.04, 6.91, 47.21], [-5.88, 6.04, 45.82], [-3.11, 5.17, 46.0], [-4.96, 4.3, 44.63], [-5.88, 6.04, 42.94], [-3.11, 5.17, 42.97], [-4.04, 6.91, 41.3], [-5.88, 6.04, 40.05], [-3.11, 5.17, 40.01], [-4.96, 4.3, 38.75], [-5.88, 6.04, 37.08], [-3.11, 5.17, 37.11], [-4.04, 6.91, 35.44], [-5.88, 6.04, 34.19], [-3.11, 5.17, 34.15], [-4.96, 4.3, 32.89], [-5.88, 6.04, 31.22], [-3.11, 5.17, 31.25], [-4.05, 6.94, 29.61], [-5.88, 6.01, 28.4], [-3.1, 5.18, 28.38], [-4.88, 4.25, 27.17], [-3.14, 5.23, 25.61], [-4.05, 2.59, 48.55], [-2.19, 3.43, 47.21], [-4.03, 2.56, 45.82], [-1.27, 1.69, 46.0], [-3.11, 0.82, 44.63], [-4.04, 2.56, 42.94], [-1.27, 1.69, 42.97], [-2.19, 3.43, 41.3], [-4.04, 2.56, 40.05], [-1.27, 1.69, 40.01], [-3.11, 0.82, 38.75], [-4.04, 2.56, 37.08], [-1.27, 1.69, 37.11], [-2.19, 3.43, 35.44], [-4.04, 2.56, 34.19], [-1.27, 1.69, 34.15], [-3.11, 0.82, 32.89], [-4.04, 2.56, 31.22], [-1.27, 1.69, 31.25], [-2.14, 3.42, 29.6], [-4.0, 2.5, 28.37], [-1.28, 1.71, 28.21], [-3.13, 0.86, 27.03], [-0.07, 0.59, 25.8]], "largest_force_eV_per_A": 0.047}, "notes_on_the_results": {"warnings": ["LaOF's bare levels, and so the dipole, are those of its partly filled plane, and may be far from a real surface's. So may the line-up, where the crystals hardly bond.", "The joined cell has rearranged, moving an atom of F in LaOF by 1.9 Å, and another search could end elsewhere.", "Alone, the slab of LaOF has rearranged, moving an atom of F by 2.4 Å. Its bare levels are that slab's, and the work is measured against it."]}, "run_times": ["structure search with the learned potential PET-MAD and D3 (264 atoms): 743 s on 16 vCPUs (AMD EPYC).", "r²SCAN+rVV10 potentials and edges of a bulk crystal in our DFT code, 2 runs (2 to 6 atoms): 4 to 6 s each on 16 vCPUs (AMD EPYC, Intel Xeon).", "HSE06 band edges of a bulk crystal in our DFT code, 2 runs (2 to 6 atoms): 8 s each on 16 vCPUs (AMD EPYC, Intel Xeon).", "r²SCAN+rVV10 relaxation of a slab in our DFT code, 3 runs (120 to 264 atoms): 67 to 673 s each on 16 vCPUs (AMD EPYC, Intel Xeon).", "r²SCAN+rVV10 single point of a slab in our DFT code, 3 runs (120 to 264 atoms): 62 to 946 s each on 16 vCPUs (Intel Xeon)."]}